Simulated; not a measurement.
{"formula": "SrIn2As2O7", "space_group": "R32", "property": "phonon spectrum", "method": {"name": "harmonic phonons by finite displacements in r²SCAN", "program": "Our DFT code for the forces and phonopy 4.13 for the interpolation, with our own scripts for the force constants and sums", "known_error": "In our tests of r²SCAN, 11 of 136 crystals with a measured structure had an imaginary mode, and in 7 crystals whose lowest mode was at 20i to 73i cm⁻¹, VASP's lay within 9 cm⁻¹ of it."}, "notes": ["The force constants are from frozen waves at 4 distinct wavevectors, on a superlattice that is at least 10 Å across.", "The LO–TO splitting is from Born charges and ε∞ found by perturbation theory in our DFT code with r²SCAN.", "The optical frequencies at Γ are without the shift of the longitudinal modes.", "The zone's boundary is listed only where a wave doubles the cell.", "The dispersion's lines are in the reciprocal axes of the conventional cell, and run from Γ up to the wave that doubles the primitive cell. A point with * is interpolated, which is least sure for the lowest branches, and can make a real mode imaginary. At ζ = 0 the longitudinal modes have their shift for that direction. A mode with * that lies below the lowest calculated one may be the interpolation's own error.", "A negative frequency is an imaginary one.", "Wavevectors q are in the reciprocal axes of the conventional cell.", "The remaining notes are on the crystal's structure and ground state.", "The gap in r²SCAN is typically 20 to 30% too narrow, by our tests."], "caution": "Some of these results are doubtful; see the notes after them.", "values": {"has_imaginary_modes": true, "most_imaginary_frequency_cm-1": -62, "most_imaginary_at": "q = (0, 0, 3/2)", "highest_frequency_cm-1": 891, "optical_frequencies_at_gamma_cm-1": [-59, -59, 42, 42, 95, 116, 116, 123, 129, 129, 157, 163, 163, 226, 235, 235, 245, 245, 258, 276, 496, 496, 503, 503, 514, 562, 596, 596, 604, 604, 727, 740, 865], "highest_longitudinal_frequency_at_gamma_cm-1": 891, "frequencies_at_zone_boundary_cm-1": {"q = (0, 0, 3/2)": [-62, -62, 17, 17, 39, 39, 67, 69, 116, 116, 126, 134, 134, 160, 160, 180, 228, 235, 235, 245, 245, 262, 274, 496, 496, 503, 503, 559, 564, 596, 596, 604, 604, 734, 740, 891], "q = (0, 1/2, 1)": [-57, -9, 31, 56, 63, 81, 82, 88, 102, 110, 126, 136, 151, 156, 168, 180, 208, 223, 236, 239, 251, 261, 270, 500, 503, 507, 515, 527, 534, 596, 621, 656, 689, 725, 729, 859], "q = (1/2, 0, 1/2)": [-56, -3, 52, 52, 64, 80, 84, 88, 102, 103, 126, 139, 149, 155, 171, 177, 203, 224, 230, 249, 253, 259, 266, 501, 502, 507, 513, 530, 533, 596, 620, 665, 683, 725, 730, 858]}, "dispersion_cm-1": {"(ζ, 0, 0)": {"ζ = 0": [-59, -25, 0, 0, 0, 42, 43, 95, 116, 120, 123, 129, 145, 157, 163, 164, 226, 235, 238, 245, 258, 269, 276, 496, 496, 503, 514, 518, 562, 596, 603, 604, 705, 727, 740, 865], "ζ = 3/4*": [-60, -35, 33, 41, 50, 74, 80, 85, 108, 112, 116, 121, 151, 161, 166, 175, 216, 230, 234, 250, 254, 261, 271, 500, 501, 505, 513, 525, 546, 596, 611, 642, 665, 728, 735, 870], "ζ = 1*": [-63, -59, 14, 14, 37, 42, 47, 86, 115, 116, 125, 133, 133, 161, 162, 180, 228, 234, 235, 245, 245, 261, 274, 496, 496, 503, 504, 560, 563, 596, 596, 604, 604, 734, 740, 891], "ζ = 3/2": [-57, -9, 31, 56, 63, 81, 82, 88, 102, 110, 126, 136, 151, 156, 168, 180, 208, 223, 236, 239, 251, 261, 270, 500, 503, 507, 515, 527, 534, 596, 621, 656, 689, 725, 729, 859]}, "(ζ, ζ, 0)": {"ζ = 0": [-59, -25, 0, 0, 0, 42, 43, 95, 116, 120, 123, 129, 145, 157, 163, 164, 226, 235, 238, 245, 258, 269, 276, 496, 496, 503, 514, 518, 562, 596, 603, 604, 705, 727, 740, 865], "ζ = 1/3*": [-35, -31, 40, 71, 74, 80, 84, 86, 87, 97, 139, 139, 150, 151, 173, 174, 198, 219, 239, 246, 256, 260, 261, 497, 504, 505, 522, 526, 527, 598, 636, 657, 683, 727, 727, 857], "ζ = 1/2": [-57, -9, 31, 56, 63, 81, 82, 88, 102, 110, 126, 136, 151, 156, 168, 180, 208, 223, 236, 239, 251, 261, 270, 500, 503, 507, 515, 527, 534, 596, 621, 656, 689, 725, 729, 859]}, "(0, 0, ζ)": {"ζ = 0": [-59, -59, 0, 0, 0, 42, 42, 103, 116, 116, 123, 129, 129, 163, 163, 182, 226, 235, 235, 245, 245, 259, 276, 496, 496, 503, 503, 561, 562, 596, 596, 604, 604, 734, 740, 891], "ζ = 3/4*": [-63, -58, 11, 12, 36, 37, 43, 93, 115, 117, 125, 132, 132, 161, 162, 181, 227, 234, 235, 245, 245, 260, 275, 496, 496, 503, 504, 560, 563, 596, 596, 604, 604, 734, 740, 891], "ζ = 1*": [-63, -59, 14, 14, 37, 42, 47, 86, 115, 116, 125, 133, 133, 161, 162, 180, 228, 234, 235, 245, 245, 261, 274, 496, 496, 503, 504, 560, 563, 596, 596, 604, 604, 734, 740, 891], "ζ = 3/2": [-62, -62, 17, 17, 39, 39, 67, 69, 116, 116, 126, 134, 134, 160, 160, 180, 228, 235, 235, 245, 245, 262, 274, 496, 496, 503, 503, 559, 564, 596, 596, 604, 604, 734, 740, 891]}}, "density_of_states": {"bin_width_cm-1": 50, "percent_of_modes": [5, 13, 11, 10, 11, 9, 0, 0, 0, 3, 14, 3, 4, 4, 6, 0, 0, 3], "percent_imaginary": 5.4}, "mean_frequency_cm-1": null, "zero_point_energy_meV_per_atom": null, "vibrational_entropy_J_per_K_mol_atoms": null, "isochoric_heat_capacity_J_per_K_mol_atoms": null}, "structure": {"cell": {"a": 5.479, "c": 26.031}, "sites": [["Sr", "3a", 0, 0, 0], ["In", "6c", 0, 0, 0.4248], ["As", "6c", 0, 0, 0.2395], ["O", "3b", 0, 0, 0.5], ["O", "18f", 0.0412, 0.3936, 0.94]], "relaxed_in": "r²SCAN", "starting_structure": "a guess, made by putting other elements into a known structure and scaling its cell"}, "ground_state": {"method": "r²SCAN", "program": "our DFT code", "energy_above_hull_meV_per_atom": 146, "magnetic_order": "none"}, "notes_on_the_results": {"notes": ["There are imaginary modes at 4 of the 4 wavevectors that were calculated. The lowest calculated mode is 62i cm⁻¹ at q = (0, 0, 3/2). It has 96% of its kinetic energy on O, and moves the atoms mostly perpendicular to c. O moves furthest. So the crystal would distort at 0 K, unless zero-point motion prevents it. Heat can make such a structure stable, which harmonic phonons can't show.", "The sums over the modes don't count as values, since they need every mode to be real. With every imaginary mode, which is 5.4% of all, taken as a real one of the same size, the sums over the zone give a mean frequency of 312 cm⁻¹, a zero-point energy of 58.0 meV per atom, and at 298 K an entropy of 27.7 and a heat capacity of 19.8 J/(K·mol of atoms). The lowest gap in the spectrum runs from 182 to 197 cm⁻¹."]}, "run_times": {"this_property": ["Our DFT code, r²SCAN single point (12 atoms, 128 k-points): 17 s on 4 vCPUs (AMD EPYC).", "Our DFT code, r²SCAN single point, 58 runs: from 7 s (12 atoms, 128 k-points) to 31 s (24 atoms, 64 k-points) on 16 vCPUs (AMD EPYC), summing to 17 min.", "Our DFT code, r²SCAN DFPT permittivity and Born charges with their ground state (12 atoms, 49 k-points, further k-points of its own for the field's response): 15 s on 16 vCPUs (AMD EPYC).", "phonopy, phonon spectrum and thermal properties from given force constants (12 atoms): 4 s on 4 vCPUs (AMD EPYC).", "phonopy, phonon density of states from given force constants (12 atoms): 3 s on 4 vCPUs (AMD EPYC).", "phonopy, phonon dispersion from given force constants (12 atoms): 2 s on 4 vCPUs (AMD EPYC).", "Together these used 4.5 vCPU-hours."]}}